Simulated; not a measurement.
{"material": "P6₃mc GaN(10-10) on I4₁/amd CaCrO₄(110)", "family": "junctions of semiconductors and insulators", "design": {"substrate": "CaCrO4", "film": "GaN", "fit": 1}, "method": "One abrupt interface between two stoichiometric slabs in vacuum, at 0 K, with the film strained to the substrate. Indices are on the axes of each space group's standard setting. Each crystal was relaxed beforehand in r²SCAN+rVV10 in VASP. The learned potential PET-MAD ranked its faces and endings, and with D3 chose the arrangement, and but for magnetic metals and some other magnets set the film's thinning and inner displacements and each slab's far face, which DFT holds as they are. r²SCAN+rVV10 in our DFT code (PAW, 480 eV, dipole correction) relaxed up to 6 Å on each side of the interface, and the same atoms of each slab alone, for up to three pairs of endings. The values are those of the pair with the highest work of separation less the cost of its two cuts, which is the potential's less what the bare slabs gain in DFT. Band edges are those of the unstrained bulk crystals in HSE06, plus any spin–orbit shift from r²SCAN in VASP, lined up by the atoms' potentials in each slab's middle, and followed to the interface along any field there.", "check_against_measurements": {"summary": "The valence offsets were compared with published measurements on 103 pairs, whatever face was measured, and the conduction offsets on 40, many of them derived from measured gaps. They were 0.91 and 0.93 eV off (root mean square). Half of the valence offsets were within 0.38 eV, but 19 missed by over 1 eV, and the worst by 3.9 eV. Sorted afterwards, those with a face that is said to be made neutral by a partly filled plane, or with a warning of a field, did no better than predicting no change, and those with a gap of over 6 eV were about 1.2 eV off. The work and the dipole are unchecked. About a fifth of the library was added after this comparison: most of its magnets, ordered alloys and semimetals, every crystal of over 24 atoms, and those with Pr, Nd or a noble gas.", "properties": {"valence offset": {"bar": "missed, with a mean error in a change of 0.92 eV, against a bar of 0.35 and 1.76 for predicting no change", "least_change_taken_as_resolved": "0.95 eV"}, "conduction offset": {"bar": "missed, with a mean error in a change of 0.70 eV, against a bar of 0.35 and 1.42 for predicting no change", "least_change_taken_as_resolved": "0.95 eV"}}}, "known_limit": "Our DFT code often warns that a k-mesh, which is shifted off Γ, lacks the crystal's symmetry. For 107 bulk crystals with that warning, the HSE06 gaps were within 0.1 eV of VASP's. Its effect on the slabs is untested.", "warnings": ["Nothing tests how far the two crystals would react in time, or whether this interface could be grown. Other faces, endings or oxygen contents can give very different values."], "substrate": {"formula": "CaCrO4", "space_group": "I4_1/amd", "lattice_lengths_A": [7.217, 7.217, 6.256], "face": "(110)", "cells_in_the_ending": 1, "outer_planes_before_relaxing": "O₂, CaCr at 0.9 Å, O₂ at 1.9 Å, O₂ at 2.6 Å", "on_the_relaxed_bare_face": "each element's outermost atom lies at a depth of 0.0 Å for O, 0.9 Å for Cr and 1.1 Å for Ca", "hse06_gap_eV": 3.56, "r2scan_rvv10_gap_without_spin_orbit_coupling_eV": 2.47, "spin_orbit_coupling_included": false, "bare_ionisation_energy_eV": 8.54, "bare_electron_affinity_eV": 4.98}, "film": {"formula": "GaN", "space_group": "P6_3mc", "lattice_lengths_A": [3.182, 3.182, 5.183], "face": "(10-10)", "cells_in_the_ending": 1, "outer_planes_before_relaxing": "GaN, GaN at 0.9 Å, GaN at 2.8 Å", "on_the_relaxed_bare_face": "each element's outermost atom lies at a depth of 0.0 Å for N and 0.3 Å for Ga", "note": "The lattice lengths are the unstrained crystal's, and the bare levels the strained film's.", "hse06_gap_eV": 3.2, "r2scan_rvv10_gap_without_spin_orbit_coupling_eV": 2.32, "spin_orbit_coupling_included": true, "bare_ionisation_energy_eV": 6.56, "bare_electron_affinity_eV": 3.36}, "fit": "2 cells of GaN(10-10) on 1 of CaCrO₄(110), with [1-213] along [1-1-1], in 31.9 Å² and 104 atoms; the film is strained by −1.5% and −1.7% in the plane and +1.1% along its normal", "values": {"valence_offset_eV": 2.26, "conduction_offset_eV": 1.9, "work_of_separation_J_per_m2": 0.75, "shortest_distance_across_A": 1.96, "interface_dipole_eV": 0.27, "alignment": "staggered (type II), with the lower conduction edge in CaCrO₄ and the higher valence edge in GaN"}, "standard_errors": {}, "definitions": {"valence_offset_eV": "The film's valence edge less the substrate's.", "conduction_offset_eV": "The film's conduction edge less the substrate's.", "work_of_separation_J_per_m2": "The energy to part the interface into two relaxed slabs, with the film still strained.", "shortest_distance_across_A": "The shortest distance between an atom of the substrate and one of the film.", "interface_dipole_eV": "How far joining raises the film's levels against the substrate's, from where a common vacuum level puts them."}, "search": ["the learned potential PET-MAD, with D3's dispersion, relaxed 32 placings, and has a work of separation of 0.74 J/m² for this one", "CaCrO₄ ends, before relaxing and in one cell of its face, in O₂, CaCr at 0.9 Å, O₂ at 1.9 Å, O₂ at 2.6 Å", "GaN ends, before relaxing and in one cell of its face, in GaN, GaN at 0.9 Å, GaN at 2.8 Å"], "other_endings": [], "bonding": "shortest distance across 1.96 Å (Ga–O, the film's atom first); contacts within 1.17 times their covalent radii and 0.7 Å of both atoms' shortest: Ga–O 3.1 per nm² at 1.96 Å, N–Ca 3.1 per nm² at 2.76 Å", "structure": {"cell_A": [[5.986, 0.0, 0.0], [-2.716, 5.334, 0.0], [0.0, 0.0, 53.76]], "symbols": "O O Ca Cr O O O O Ca Cr O O O O Ca Cr O O O O Ca Cr O O O O Ca Cr O O O O Ca Cr O O O O Ca Cr O O O O Ca Cr O O Ga N Ga N Ga N Ga N Ga N Ga N Ga N Ga N Ga N Ga N Ga N Ga N Ga N Ga N Ga N Ga N Ga N Ga N Ga N Ga N Ga N Ga N Ga N Ga N Ga N Ga N Ga N Ga N", "substrate_atoms": 48, "positions_from_the_learned_potential_A": [[4.77, 1.31, 7.33], [-1.49, 4.01, 7.32], [0.27, 5.33, 8.4], [4.63, 2.66, 8.22], [3.27, 2.35, 9.13], [-0.01, 2.98, 9.15], [1.31, 0.36, 9.92], [1.95, 4.98, 9.92], [1.63, 2.67, 10.79], [3.27, 5.33, 10.83], [-0.25, 1.33, 11.75], [3.52, 4.0, 11.75], [0.54, 4.01, 12.44], [2.73, 1.33, 12.44], [-1.36, 2.67, 13.36], [2.99, -0.0, 13.36], [-1.04, 4.96, 14.29], [4.31, 0.38, 14.29], [2.95, 3.04, 14.99], [0.32, 2.29, 14.99], [0.0, 0.0, 15.91], [1.63, 2.67, 15.91], [1.37, 4.01, 16.84], [1.9, 1.32, 16.84], [4.89, 1.32, 17.54], [-1.62, 4.01, 17.54], [0.28, 5.33, 18.46], [-1.36, 2.67, 18.46], [3.31, 2.29, 19.39], [-0.04, 3.04, 19.39], [1.32, 0.38, 20.09], [1.95, 4.96, 20.09], [1.63, 2.67, 21.02], [0.0, 0.0, 21.02], [-0.26, 1.32, 21.95], [3.54, 3.99, 21.92], [0.6, 3.99, 22.72], [2.75, 1.3, 22.65], [4.59, 2.66, 23.51], [0.28, 5.32, 23.6], [-1.07, 4.94, 24.46], [4.24, 0.39, 24.59], [2.79, 3.2, 25.04], [0.15, 2.3, 25.26], [-2.6, 5.26, 26.12], [1.56, 2.69, 26.0], [1.32, 3.94, 27.13], [1.99, 1.31, 26.67], [1.62, 1.46, 46.15], [0.1, 2.39, 46.44], [0.42, 4.04, 45.58], [-1.23, 5.04, 45.49], [2.57, 2.72, 43.6], [0.93, 3.72, 43.66], [3.95, 0.04, 42.72], [2.3, 1.05, 42.7], [1.76, 1.37, 40.87], [0.11, 2.38, 40.88], [0.4, 4.04, 39.93], [-1.24, 5.05, 39.92], [2.58, 2.71, 38.08], [0.93, 3.72, 38.09], [3.94, 0.04, 37.14], [2.29, 1.05, 37.13], [1.76, 1.37, 35.3], [0.11, 2.38, 35.3], [0.4, 4.04, 34.35], [-1.24, 5.05, 34.35], [2.6, 2.69, 32.49], [0.95, 3.71, 32.54], [3.91, 0.04, 31.61], [2.27, 1.04, 31.56], [1.77, 1.33, 29.63], [0.17, 2.41, 29.72], [0.35, 4.11, 28.8], [-1.29, 5.02, 28.72], [3.25, 4.13, 46.15], [1.74, 5.06, 46.44], [4.77, 1.37, 45.58], [3.13, 2.38, 45.49], [0.93, 0.05, 43.6], [5.28, 1.06, 43.66], [-0.4, 2.7, 42.72], [3.93, 3.71, 42.7], [3.4, 4.04, 40.87], [1.75, 5.05, 40.88], [4.76, 1.37, 39.93], [3.11, 2.39, 39.92], [0.95, 0.04, 38.08], [5.28, 1.05, 38.09], [-0.41, 2.71, 37.14], [3.92, 3.72, 37.13], [3.4, 4.04, 35.3], [1.75, 5.05, 35.3], [4.76, 1.37, 34.35], [3.11, 2.39, 34.35], [0.94, 0.04, 32.51], [5.28, 1.06, 32.52], [-0.4, 2.73, 31.59], [3.94, 3.72, 31.58], [3.42, 4.04, 29.7], [1.75, 5.03, 29.77], [4.65, 1.46, 29.16], [3.13, 2.38, 28.89]], "relaxed_positions_A": [[4.77, 1.31, 7.33], [-1.49, 4.01, 7.32], [0.27, 5.33, 8.4], [4.63, 2.66, 8.22], [3.27, 2.35, 9.13], [-0.01, 2.98, 9.15], [1.31, 0.36, 9.92], [1.95, 4.98, 9.92], [1.63, 2.67, 10.79], [3.27, 5.33, 10.83], [-0.25, 1.33, 11.75], [3.52, 4.0, 11.75], [0.54, 4.01, 12.44], [2.73, 1.33, 12.44], [-1.36, 2.67, 13.36], [2.99, 0.0, 13.36], [-1.04, 4.96, 14.29], [4.31, 0.38, 14.29], [2.95, 3.04, 14.99], [0.32, 2.29, 14.99], [0.0, 0.0, 15.91], [1.63, 2.67, 15.91], [1.37, 4.01, 16.84], [1.9, 1.32, 16.84], [4.89, 1.32, 17.54], [-1.62, 4.01, 17.54], [0.28, 5.33, 18.46], [-1.36, 2.67, 18.46], [3.31, 2.29, 19.39], [-0.04, 3.04, 19.39], [1.32, 0.38, 20.09], [1.95, 4.96, 20.09], [1.63, 2.67, 21.02], [0.0, 0.0, 21.02], [-0.26, 1.32, 21.95], [3.54, 4.0, 21.91], [0.59, 3.98, 22.7], [2.75, 1.31, 22.64], [4.6, 2.67, 23.54], [0.29, 5.33, 23.58], [-1.06, 4.94, 24.46], [4.25, 0.39, 24.56], [2.8, 3.24, 25.01], [0.15, 2.27, 25.25], [-2.53, 5.26, 26.18], [1.58, 2.71, 25.97], [1.31, 3.94, 27.1], [2.04, 1.36, 26.67], [1.6, 1.46, 46.13], [0.08, 2.39, 46.42], [0.4, 4.03, 45.56], [-1.24, 5.04, 45.46], [2.55, 2.71, 43.58], [0.91, 3.72, 43.64], [3.93, 0.03, 42.7], [2.28, 1.04, 42.68], [1.75, 1.37, 40.85], [0.1, 2.38, 40.85], [0.39, 4.03, 39.91], [-1.26, 5.05, 39.9], [2.56, 2.7, 38.06], [0.91, 3.71, 38.07], [3.92, 0.03, 37.12], [2.27, 1.05, 37.11], [1.75, 1.37, 35.27], [0.1, 2.38, 35.28], [0.39, 4.03, 34.33], [-1.26, 5.05, 34.32], [2.58, 2.69, 32.47], [0.93, 3.71, 32.51], [3.89, 0.03, 31.59], [2.25, 1.03, 31.53], [1.74, 1.32, 29.6], [0.15, 2.41, 29.69], [0.32, 4.11, 28.78], [-1.33, 5.02, 28.66], [3.24, 4.13, 46.13], [1.72, 5.06, 46.42], [4.75, 1.36, 45.56], [3.11, 2.37, 45.46], [0.91, 0.05, 43.58], [5.26, 1.05, 43.64], [-0.42, 2.7, 42.7], [3.92, 3.71, 42.68], [3.38, 4.04, 40.85], [1.73, 5.05, 40.85], [4.74, 1.37, 39.91], [3.09, 2.38, 39.9], [0.93, 0.04, 38.06], [5.26, 1.05, 38.07], [-0.43, 2.7, 37.12], [3.91, 3.71, 37.11], [3.38, 4.04, 35.27], [1.73, 5.05, 35.28], [4.74, 1.37, 34.33], [3.09, 2.38, 34.32], [0.93, 0.04, 32.49], [5.26, 1.05, 32.49], [-0.42, 2.73, 31.57], [3.92, 3.72, 31.56], [3.39, 4.03, 29.68], [1.73, 5.02, 29.74], [4.63, 1.45, 29.13], [3.12, 2.37, 28.87]], "largest_force_eV_per_A": 0.017}, "run_times": ["structure search with the learned potential PET-MAD and D3 (104 atoms): 176 s on 16 vCPUs (Intel Xeon).", "r²SCAN+rVV10 potentials and edges of a bulk crystal in our DFT code, 2 runs (4 to 12 atoms): 6 s each on 16 vCPUs (Intel Xeon).", "HSE06 band edges of a bulk crystal in our DFT code, 2 runs (4 to 12 atoms): 9 to 11 s each on 16 vCPUs (Intel Xeon).", "r²SCAN+rVV10 relaxation of a slab in our DFT code, 3 runs (48 to 104 atoms): 38 to 199 s each on 16 vCPUs (AMD EPYC).", "r²SCAN+rVV10 single point of a slab in our DFT code, 3 runs (48 to 104 atoms): 14 to 154 s each on 16 vCPUs (AMD EPYC, Intel Xeon)."]}